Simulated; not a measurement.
{"series": "Ordered monolayers: R–PO(OH)₂ → RPO₃H* + ½ H₂; bare Ni(111); 3.21 molecules per nm²", "what_changes": "the tail", "about": "These values are gathered from the members' own records, and the series may have further members that aren't given here. A pair of members is compared in the methods that have both. The methods disagree on it if two put it in opposite orders, each by more than any stated margin, and it's otherwise too close to tell if one is within that margin. Signs are counted likewise. A percentage is null where the mean size is within the margin. Agreement between methods doesn't show that they're right.", "quantities": [{"quantity": "the energy of the equation, per molecule, in eV", "methods_and_checks": ["Plane-wave PAW DFT in VASP 6.6.1, at 0 K with no vibrations. rev-vdW-DF2 relaxed the structures, and r²SCAN+rVV10, optB88-vdW and BEEF-vdW are single points on those. These calculations missed our marks against measured monolayers, as their changes of work function are off by 69 to 87%, mostly too negative, and their energies are unchecked. A second, harder search of 55 random layers found a packing over 0.1 eV lower for 3 of them, by up to 0.3 eV (16%). It moved their changes of work function, which depend strongly on the packing, by about 0.14 eV (12%) on average, and by up to 1.6 eV."], "members": [{"member": "R = ethyl", "rev-vdW-DF2": -1.56, "r²SCAN+rVV10": -1.96, "optB88-vdW": -1.74, "BEEF-vdW": -1.13}, {"member": "R = pentafluorophenyl", "rev-vdW-DF2": -1.86, "r²SCAN+rVV10": -2.43, "optB88-vdW": -2.17, "BEEF-vdW": -1.37}, {"member": "R = phenyl", "note": "A ring has leant over, and binds the metal through its own carbons, so its values are unlike an upright layer's, which in BEEF-vdW is often the lower.", "rev-vdW-DF2": -2.11, "r²SCAN+rVV10": -2.58, "optB88-vdW": -2.16, "BEEF-vdW": -0.99}, {"member": "R = benzyl", "note": "A ring has leant over, and binds the metal through its own carbons, so its values are unlike an upright layer's, which in BEEF-vdW is often the lower.", "rev-vdW-DF2": -2.1, "r²SCAN+rVV10": -2.46, "optB88-vdW": -2.21, "BEEF-vdW": -0.97}, {"member": "R = octyl", "rev-vdW-DF2": -2.02, "r²SCAN+rVV10": -2.41, "optB88-vdW": -2.41, "BEEF-vdW": -1.55}, {"member": "R = 1H,1H,2H,2H-perfluorodecyl", "rev-vdW-DF2": -2.08, "r²SCAN+rVV10": -2.69, "optB88-vdW": -2.74, "BEEF-vdW": -1.87}, {"member": "R = 11-aminoundecyl", "rev-vdW-DF2": -2.39, "r²SCAN+rVV10": -2.82, "optB88-vdW": -2.92, "BEEF-vdW": -1.74}, {"member": "R = 11-hydroxyundecyl", "rev-vdW-DF2": -2.38, "r²SCAN+rVV10": -2.77, "optB88-vdW": -2.91, "BEEF-vdW": -1.81}, {"member": "R = undec-10-enyl", "rev-vdW-DF2": -2.25, "r²SCAN+rVV10": -2.67, "optB88-vdW": -2.74, "BEEF-vdW": -1.64}, {"member": "R = undecyl", "rev-vdW-DF2": -2.26, "r²SCAN+rVV10": -2.66, "optB88-vdW": -2.76, "BEEF-vdW": -1.68}, {"member": "R = 12,12,12-trifluorododecyl", "rev-vdW-DF2": -2.41, "r²SCAN+rVV10": -2.82, "optB88-vdW": -2.96, "BEEF-vdW": -1.9}, {"member": "R = biphenyl-4-yl", "rev-vdW-DF2": -2.1, "r²SCAN+rVV10": -2.53, "optB88-vdW": -2.48, "BEEF-vdW": -1.52}, {"member": "R = dodecyl", "rev-vdW-DF2": -2.36, "r²SCAN+rVV10": -2.75, "optB88-vdW": -2.89, "BEEF-vdW": -1.79}, {"member": "R = octadecyl", "rev-vdW-DF2": -2.9, "r²SCAN+rVV10": -3.32, "optB88-vdW": -3.65, "BEEF-vdW": -2.12}], "agreement": {"margin": 0.1, "all methods": {"on_each_member's_sign": {"agree": 14, "disagree": 0}, "on_each_pair's_order": {"agree": 54, "disagree": 8, "too_close_to_tell": 29}}, "r²SCAN+rVV10 against rev-vdW-DF2": {"on_each_member's_sign": {"agree": 14, "disagree": 0}, "on_each_pair's_order": {"agree": 62, "disagree": 0, "too_close_to_tell": 29}, "mean_difference": -0.435, "mean_absolute_difference_as_percent_of_the_mean_size": 19.8, "mean_absolute_difference_in_changes_between_members_as_percent_of_their_mean_size": 20.9}, "optB88-vdW against rev-vdW-DF2": {"on_each_member's_sign": {"agree": 14, "disagree": 0}, "on_each_pair's_order": {"agree": 69, "disagree": 0, "too_close_to_tell": 22}, "mean_difference": -0.426, "mean_absolute_difference_as_percent_of_the_mean_size": 19.4, "mean_absolute_difference_in_changes_between_members_as_percent_of_their_mean_size": 68.8}, "BEEF-vdW against rev-vdW-DF2": {"on_each_member's_sign": {"agree": 14, "disagree": 0}, "on_each_pair's_order": {"agree": 60, "disagree": 7, "too_close_to_tell": 24}, "mean_difference": 0.621, "mean_absolute_difference_as_percent_of_the_mean_size": 28.3, "mean_absolute_difference_in_changes_between_members_as_percent_of_their_mean_size": 77.9}}}, {"quantity": "the change of work function, in eV", "methods_and_checks": ["Plane-wave PAW DFT in VASP 6.6.1, at 0 K with no vibrations. rev-vdW-DF2 relaxed the structures, and r²SCAN+rVV10, optB88-vdW and BEEF-vdW are single points on those. These calculations missed our marks against measured monolayers, as their changes of work function are off by 69 to 87%, mostly too negative, and their energies are unchecked. A second, harder search of 55 random layers found a packing over 0.1 eV lower for 3 of them, by up to 0.3 eV (16%). It moved their changes of work function, which depend strongly on the packing, by about 0.14 eV (12%) on average, and by up to 1.6 eV."], "members": [{"member": "R = ethyl", "rev-vdW-DF2": -1.38, "r²SCAN+rVV10": -1.34, "optB88-vdW": -1.33, "BEEF-vdW": -1.2}, {"member": "R = pentafluorophenyl", "rev-vdW-DF2": -0.47, "r²SCAN+rVV10": -0.46, "optB88-vdW": -0.41, "BEEF-vdW": -0.29}, {"member": "R = phenyl", "note": "A ring has leant over, and binds the metal through its own carbons, so its values are unlike an upright layer's, which in BEEF-vdW is often the lower.", "rev-vdW-DF2": -1.66, "r²SCAN+rVV10": -1.54, "optB88-vdW": -1.61, "BEEF-vdW": -1.46}, {"member": "R = benzyl", "note": "A ring has leant over, and binds the metal through its own carbons, so its values are unlike an upright layer's, which in BEEF-vdW is often the lower.", "rev-vdW-DF2": -0.62, "r²SCAN+rVV10": -0.47, "optB88-vdW": -0.57, "BEEF-vdW": -0.41}, {"member": "R = octyl", "rev-vdW-DF2": -1.29, "r²SCAN+rVV10": -1.24, "optB88-vdW": -1.24, "BEEF-vdW": -1.14}, {"member": "R = 1H,1H,2H,2H-perfluorodecyl", "rev-vdW-DF2": 0.18, "r²SCAN+rVV10": 0.26, "optB88-vdW": 0.24, "BEEF-vdW": 0.37}, {"member": "R = 11-aminoundecyl", "rev-vdW-DF2": -1.51, "r²SCAN+rVV10": -1.46, "optB88-vdW": -1.46, "BEEF-vdW": -1.34}, {"member": "R = 11-hydroxyundecyl", "rev-vdW-DF2": -1.11, "r²SCAN+rVV10": -1.09, "optB88-vdW": -1.06, "BEEF-vdW": -0.95}, {"member": "R = undec-10-enyl", "rev-vdW-DF2": -0.8, "r²SCAN+rVV10": -0.75, "optB88-vdW": -0.77, "BEEF-vdW": -0.65}, {"member": "R = undecyl", "rev-vdW-DF2": -1.19, "r²SCAN+rVV10": -1.15, "optB88-vdW": -1.15, "BEEF-vdW": -1.03}, {"member": "R = 12,12,12-trifluorododecyl", "rev-vdW-DF2": -0.76, "r²SCAN+rVV10": -0.7, "optB88-vdW": -0.73, "BEEF-vdW": -0.6}, {"member": "R = biphenyl-4-yl", "rev-vdW-DF2": -1.22, "r²SCAN+rVV10": -1.16, "optB88-vdW": -1.18, "BEEF-vdW": -1.07}, {"member": "R = dodecyl", "rev-vdW-DF2": -0.96, "r²SCAN+rVV10": -0.91, "optB88-vdW": -0.92, "BEEF-vdW": -0.81}, {"member": "R = octadecyl", "rev-vdW-DF2": -0.96, "r²SCAN+rVV10": -0.9, "optB88-vdW": -0.93, "BEEF-vdW": -0.81}], "agreement": {"margin": 0.3, "all methods": {"on_each_member's_sign": {"agree": 12, "disagree": 0, "too_close_to_tell": 2}, "on_each_pair's_order": {"agree": 57, "disagree": 0, "too_close_to_tell": 34}}, "r²SCAN+rVV10 against rev-vdW-DF2": {"on_each_member's_sign": {"agree": 13, "disagree": 0, "too_close_to_tell": 1}, "on_each_pair's_order": {"agree": 58, "disagree": 0, "too_close_to_tell": 33}, "mean_difference": 0.06, "mean_absolute_difference_as_percent_of_the_mean_size": 6.0, "mean_absolute_difference_in_changes_between_members_as_percent_of_their_mean_size": 7.2}, "optB88-vdW against rev-vdW-DF2": {"on_each_member's_sign": {"agree": 13, "disagree": 0, "too_close_to_tell": 1}, "on_each_pair's_order": {"agree": 59, "disagree": 0, "too_close_to_tell": 32}, "mean_difference": 0.045, "mean_absolute_difference_as_percent_of_the_mean_size": 4.5, "mean_absolute_difference_in_changes_between_members_as_percent_of_their_mean_size": 2.1}, "BEEF-vdW against rev-vdW-DF2": {"on_each_member's_sign": {"agree": 12, "disagree": 0, "too_close_to_tell": 2}, "on_each_pair's_order": {"agree": 59, "disagree": 0, "too_close_to_tell": 32}, "mean_difference": 0.169, "mean_absolute_difference_as_percent_of_the_mean_size": 16.7, "mean_absolute_difference_in_changes_between_members_as_percent_of_their_mean_size": 4.3}}}]}